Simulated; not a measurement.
{"formula": "HgPoI", "space_group": "C2/m", "property": "band gap", "method": {"name": "HSE06, without phonons or spin–orbit coupling, but for the values that name the coupling", "program": "dft", "known_error": "We have no test against measurement on compounds of Po or At, and in our tests on 56 of Tl, Pb or Bi, HSE06 without spin–orbit coupling missed the measured gap by 0.5 eV on average, and was usually too wide."}, "notes": ["HSE06's band edges were sought on its k-mesh, at points where the ground state's bands lie at or near their edges, and where its own levels pointed to a narrower gap. So a place that symmetry doesn't fix is usually taken from those bands, and is only rough.", "The change that spin–orbit coupling makes to the gap is from HSE06 made self-consistent with it.", "In our tests on 16 gaps under 4 eV, HSE06 with the coupling was 0.2 eV narrower than measured on average, and it can be 1 eV narrower in an ionic crystal.", "Coordinates of k are in the reciprocal axes of the conventional cell.", "The remaining notes are on the crystal's structure and ground state.", "Nearly all the compounds of Po from which the hull is built are copies of like elements' compounds, so a missing competing phase is likelier than usual.", "The ground state's two gaps alone don't show whether spin–orbit coupling has inverted the bands."], "caution": "Some of these results are doubtful; see the notes after them.", "structure": {"cell": {"a": 12.841, "b": 4.671, "c": 7.725, "beta": 96.09}, "sites": [["Hg", "4i", 0.0781, 0, 0.2828], ["Po", "4i", 0.3894, 0, 0.9199], ["I", "4i", 0.148, 0, 0.6479]], "relaxed_in": "r²SCAN+rVV10", "starting_structure": "a guess, made by putting other elements into another crystal's structure, with its cell estimated from like compounds, by learned potentials and a fit to DFT's volumes"}, "values": {"band_gap_eV": 0.75, "gap_type": "indirect", "valence_top_at": "zone-boundary point k = (1, 0, −0.5)", "conduction_bottom_at": "near k = (0.58, 0, 0.12)", "least_direct_gap_eV": 1.02, "least_direct_gap_at": "near k = (0.61, 0, 0.09)", "band_gap_with_spin_orbit_eV": 0.58, "least_direct_gap_with_spin_orbit_eV": 0.81}, "ground_state": {"method": "r²SCAN+rVV10", "program": "dft", "energy_above_hull_meV_per_atom": 33, "band_gap_eV": 0.4, "band_gap_with_spin_orbit_eV": 0.33, "magnetic_order": "none"}, "notes_on_the_results": {"notes": ["In so narrow a gap the coupling may have inverted the bands, which this calculation doesn't check."]}, "run_times": {"this_property": ["HSE06 single point with band energies, 3 runs (6 atoms): from 27 s (36 k-points, bands at 4 k-points) to 39 s (45 k-points, bands at 5 k-points) on 16 vCPUs (Intel Xeon), summing to 1.7 min.", "HSE06+SOC single point with band energies (6 atoms, 45 k-points, bands at 5 k-points): 6.5 min on 32 vCPUs (Intel Xeon).", "Together these used 3.9 vCPU-hours."]}}